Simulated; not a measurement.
{"formula": "Rb4LiCu3F12", "space_group": "I4/mmm", "property": "magnetic ground state among collinear orders", "method": {"name": "r²SCAN", "program": "dft", "known_error": "On insulators without a U in our tests, it told rightly whether a magnet has a net moment or is an antiferromagnet in 124 of 135, missed measured ordered moments by 0.4 μB on average, and gave an order to 9 of 22 that really have none. Its competing phases and elements may have used any of our builds. Put on one zero, their energies agreed within 0.13 meV per atom in nine of ten, but about one magnetic run in fifty ended in another state."}, "notes": ["The moments are spins alone, and a site's is that within a sphere whose radius is about 0.4 of its atom's shortest bond.", "A label such as Cu2 counts that element's sites, in the structure's order."], "caution": "Some of these results are doubtful; see the notes after them.", "values": {"magnetic_order": "antiferromagnetic", "kind_of_order_is_decided_in_this_method": false, "net_moment_μB_per_formula_unit": 0.0, "site_moments_μB": {"Cu2": [0.83, -0.83], "Cu1": [1.07, -1.07], "F4": [0.11, -0.11], "F3": [0.07, -0.07], "F2": [0.1, -0.1]}, "list_of_orders": [{"order": "parallel spins", "energy_meV_per_magnetic_atom": 0}, {"order": "the ground state's order (spins opposed in 1/3 of the Cu–Cu pairs at 4.08 Å and 2/3 at 5.76 Å)", "energy_meV_per_magnetic_atom": 1.2}, {"order": "spins opposed in 1/3 of the Cu–Cu pairs at 4.08 Å and half at 5.76 Å", "energy_meV_per_magnetic_atom": 4.2}, {"order": "spins opposed in 2/3 of the Cu–Cu pairs at 4.08 Å and 2/3 at 5.76 Å", "energy_meV_per_magnetic_atom": 34}, {"order": "spins opposed in all of the Cu–Cu pairs at 4.08 Å and none at 5.76 Å", "energy_meV_per_magnetic_atom": 76}]}, "structure": {"cell": {"a": 8.29, "c": 7.94}, "sites": [["Rb", "8f", 0.25, 0.25, 0.25], ["Li", "2a", 0, 0, 0], ["Cu", "2b", 0, 0, 0.5], ["Cu", "4c", 0, 0.5, 0], ["F", "4d", 0, 0.5, 0.25], ["F", "4e", 0, 0, 0.2579], ["F", "8i", 0.273, 0, 0], ["F", "8j", 0.2638, 0.5, 0]], "relaxed_in": "r²SCAN", "starting_structure": "a guess, made by putting other elements into another crystal's structure, and relaxing or resizing it with learned potentials"}, "ground_state": {"method": "r²SCAN", "program": "dft", "energy_above_hull_meV_per_atom": 0}, "notes_on_the_results": {"notes": ["By their coarse meshes of k-points, the list's energies can be several meV off.", "The crystal's relaxation began in space group Im-3m with 20 atoms in the primitive cell, and didn't keep that symmetry.", "The magnetic order is undecided, since the states that were compared may fill their orbitals differently. The values are for the one that ends lowest. Spins are opposed in all of the Cu2–Cu2 pairs at 3.97 Å and in none of the Cu1–Cu2 pairs at 4.14 Å. The spins form alternating (001) layers, 4.0 Å apart. In the usual cubic axes of the undistorted crystal, they are (100) layers. The pairs that F bridges at over 140° are Cu–F–Cu at 3.97 Å (180°), all opposed; and Cu–F–Cu at 4.14 Å (180°), all parallel.", "This is the lowest state found from six collinear starts. The list's distances and energies, per Cu, are from rougher runs with fewer k-points, on the structure relaxed from parallel spins. With the two compared states relaxed and with the full k-points, this state lies 32 meV per Cu below parallel spins. The list leaves out the state without moments, which lies at +410. In the list, the states at 0, +1.2, +34 and +76 are metals.", "This order ends lower than in the list, after a relaxation that strains the crystal by up to 2.6% and shifts atoms by up to 0.11 Å.", "This order drops a symmetry axis through the Cu ions, whose partly filled d level can then take a filling of its orbitals that parallel spins may have missed. So its difference from parallel spins may not be a coupling of the spins, and the order is in doubt.", "Without a U, the gap in r²SCAN of a compound with moments on an open d shell can be several times too narrow."]}}